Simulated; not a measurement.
{"formula": "RaSiO3", "space_group": "P2_12_12_1", "property": "band gap", "method": {"name": "HSE06, without phonons or spin–orbit coupling, but for the values that name the coupling", "program": "dft", "known_error": "In our tests on crystals other than halides to which it gave 4 to 6 eV, HSE06 missed 14 measured band gaps by 0.4 eV on average, nearly always too narrow, and 28 edges of absorption by as much, either way."}, "notes": ["HSE06's band edges were sought on its k-mesh, at points where the ground state's bands lie at or near their edges, and where its own levels pointed to a narrower gap. So a place that symmetry doesn't fix is usually taken from those bands, and is only rough.", "The change that spin–orbit coupling makes to the gap is from HSE06 made self-consistent with it.", "Coordinates of k are in the reciprocal axes of the conventional cell.", "The remaining notes are on the crystal's structure and ground state.", "Nearly all the compounds of Ra from which the hull is built are copies of like elements' compounds, so a missing competing phase is likelier than usual."], "values": {"band_gap_eV": 5.76, "gap_type": "indirect", "valence_top_at": "near k = (0.43, 0, 0)", "conduction_bottom_at": "Γ", "least_direct_gap_eV": 5.88, "least_direct_gap_at": "Γ", "band_gap_with_spin_orbit_eV": 5.72, "least_direct_gap_with_spin_orbit_eV": 5.87}, "structure": {"cell": {"a": 4.68, "b": 5.761, "c": 12.656}, "sites": [["Ra", "4a", 0.2319, 0.1923, 0.1443], ["Si", "4a", 0.1791, 0.7933, 0.9271], ["O", "4a", 0.1664, 0.276, 0.5413], ["O", "4a", 0.2415, 0.6039, 0.8374], ["O", "4a", 0.2428, 0.059, 0.8979]], "relaxed_in": "r²SCAN", "starting_structure": "a guess, made by putting other elements into another crystal's structure, with its cell estimated from like compounds, by learned potentials and a fit to DFT's volumes"}, "ground_state": {"method": "r²SCAN", "program": "dft", "energy_above_hull_meV_per_atom": 0, "band_gap_eV": 4.78, "band_gap_with_spin_orbit_eV": 4.75, "magnetic_order": "none"}, "run_times": {"this_property": ["HSE06 single point with band energies, 2 runs (20 atoms, 18 k-points): 22 s (bands at 1 k-point) and 30 s (bands at 8 k-points) on 32 vCPUs (Intel Xeon).", "HSE06+SOC single point with band energies (20 atoms, 18 k-points, bands at 1 k-point): 18 min on 32 vCPUs (Intel Xeon).", "Together these used 10 vCPU-hours."]}}